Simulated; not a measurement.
{"property": "nucleation of a metal on a surface: a small cluster, flat against heaped", "metal": "In", "atoms": 5, "substrate": "a free monolayer of MoS₂, with one top S in 16 missing", "series": ["In clusters on a free monolayer of MoS₂, with one top S in 16 missing, by the number of atoms", "Clusters of 5 atoms on a free monolayer of MoS₂, with one top S in 16 missing, by the metal", "Clusters of 5 In atoms, by the substrate"], "slab": "The sheet has the bulk crystal's lattice, and one atom is held so that it can't drift. Its cell has 47 atoms.", "method": "Plane-wave PAW DFT, with a dipole correction, a 2×2 k-mesh and 0.03 eV of Gaussian smearing, from which the energies are extrapolated to none. r²SCAN+rVV10 (cutoff 450 eV) chose the structures. PBEsol (420 eV) and rev-vdW-DF2 (420 eV) relaxed those again wherever they give a value, with no wider search. All are on r²SCAN+rVV10's lattice. In the DFT code each final energy had a search for lower electronic states with collinear spins, which doesn't try every magnetic order. There is no spin–orbit, zero-point or thermal term, and no vibrations were calculated. The free atom is in each method's lowest state, which needn't be the real atom's.", "search": "The learned potentials PET-MAD-S v1.6.0 and PET-OMat-S v1.0.0 (with D3) and a third one relaxed 470 random, grown and altered starts, and any that split or came within 4.3 Å of its periodic image was dropped. r²SCAN+rVV10 at 450 eV on a 1×1 k-mesh shifted off Γ began to relax 21 of their low structures, and went on with 8, of which 2 had the full settings. A potential also chose some of the relaxations' steps, but every structure here ends on DFT's own forces (at most 0.06 eV/Å, or 0.08 in the other relaxed methods).", "definitions": "A cluster is heaped if an atom sits on top of others, or stands over 1.2 Å above one and clearly further from the slab, so an upright one counts. Any other is called flat, and can be tilted, puckered or even three-dimensional. Either may be a saddle. One under which a bond of the slab has parted counts apart, as reacted. Reactions, alloying and defects weren't searched for. But for their difference, the energies are of the lower of flat and heaped, and a positive binding is a gain.", "known_errors": "This method missed our own marks against measurements. In r²SCAN+rVV10, dimers' binding on metals had a median error of 47% (0.09 eV; always guessing the measured median gives 34%), too strong in 6 of 14, with the right sign in 10 of 11 changes over 0.1 eV. Lone atoms' binding, nearly all on metals, had a median error of 26% (0.53 eV; always guessing the measured median gives 15%), too strong in 21 of 26, with the right sign in 48 of 62 changes over 0.1 eV. Whether the flat cluster of six is the lower gave the observed wetting in 50 of 59 pairs, and wrongly said 'wets' in 9 and 'does not wet' in 0, while guessing that metals alone are wetted gets 50. No nitride, silica or passivated face was among these. A search of twice the effort from another seed, on 25 random pairs of this sort, ended over 0.1 eV lower for 8 of 129 structures and as much higher for 1 (by at most 1.2 eV, or 11% of that one's binding against free atoms). It found 6 forms that the first hadn't, and missed 3. With a denser mesh (and a metal one layer thicker) or a wider sheet, the binding per atom of 12 clusters of four against free atoms moved by at most 0.09 eV (2%). Heaped less flat moved by at most 0.11 eV (10% of its mean size), but for one case whose new search missed the lowest heap, by 2.0 eV.", "doubts": ["The lone adatom sits in the cell's one vacancy, so a binding against lone adatoms or smaller clusters sets one cluster on one vacancy against parts that each have their own. It's far weaker than the binding of an atom that arrives over the perfect sheet, and a negative value doesn't mean that the atoms repel.", "Some of these results are doubtful; see the notes after them."], "note": "Its flat form's atoms differ in height by 2.0 Å, so that form isn't a level layer.", "energies_eV": {"heaped less flat, for the whole cluster (positive if flat is lower)": {"r²SCAN+rVV10": 0.11, "PBEsol": -0.01, "rev-vdW-DF2": 0.04}, "binding per atom, against lone adatoms": {"r²SCAN+rVV10": -0.36, "PBEsol": -0.23, "rev-vdW-DF2": -0.34}, "binding of the last atom, against a lone adatom": {"r²SCAN+rVV10": -0.69, "PBEsol": -0.59, "rev-vdW-DF2": -0.7}, "binding per atom, against free atoms": {"r²SCAN+rVV10": 2.27, "PBEsol": 2.33, "rev-vdW-DF2": 2.12}, "binding against two clusters, of 3 and 2 atoms": {"r²SCAN+rVV10": -0.71, "PBEsol": -0.49, "rev-vdW-DF2": -0.55}}, "agreement_on_the_sign": {"heaped less flat, for the whole cluster (positive if flat is lower)": "too close to tell, as a value is within 0.05 eV of zero", "binding per atom, against lone adatoms": "all 3 methods agree"}, "structures_in_r²SCAN+rVV10": {"surface_cell_ang": [[12.69, 0.0], [-6.35, 10.99]], "flat": {"shape": "three-dimensional", "raised_atoms": 0, "distances_between_neighbours_ang": [3.06, 3.09, 3.09, 3.2, 3.2, 3.22, 3.22], "each_atom's_nearest_in_the_slab_ang": ["S 2.77", "S 2.77", "Mo 2.85, Mo 2.85, Mo 2.86, S 3.19, S 3.19, S 3.26", "S 2.82, S 2.97", "S 2.82, S 2.98"], "heights_over_the_clean_slab's_highest_atom_but_H_ang": [2.62, 2.62, 0.58, 2.38, 2.38], "largest_move_of_a_slab_atom_but_H_ang": 0.16, "bader_charge_e": 1.42, "atoms'_Hirshfeld_moments_muB": [0.3, 0.3, 0.0, 0.1, 0.1], "moment_of_the_cell_muB": 1.0, "highest_filled_and_lowest_empty_level_on_the_mesh_from_the_vacuum_eV": [-4.17, -3.54], "binding_within_the_cluster_lifted_off_and_frozen_eV": 6.7, "binding_of_that_frozen_cluster_to_the_slab_eV": 4.67, "distance_to_its_periodic_image_ang": 8.2, "atoms_from_its_middle_ang": ["In 0.66 2.14 0.50", "In 2.18 -0.51 0.50", "In -0.29 -0.17 -1.53", "In -0.16 -2.67 0.26", "In -2.39 1.20 0.27"], "nearest_slab_atoms_ang": ["S 1.26 2.55 -2.17", "S 2.84 -0.19 -2.17", "S -1.93 2.58 -2.15", "S 1.27 -2.97 -2.15", "Mo -1.94 0.73 -3.67", "Mo -0.34 -2.05 -3.67", "Mo 1.29 0.74 -3.73", "S -1.92 -2.96 -2.12", "S -3.52 -0.19 -2.12"]}, "heaped": {"shape": "three-dimensional", "raised_atoms": 1, "distances_between_neighbours_ang": [3.02, 3.07, 3.07, 3.15, 3.25, 3.25, 3.3], "each_atom's_nearest_in_the_slab_ang": ["S 2.79, S 2.86", "Mo 2.88, Mo 2.89, Mo 2.89, S 3.25, S 3.25, S 3.25", "S 2.79, S 2.86", "S 2.84, S 2.84", "S 4.85"], "heights_over_the_clean_slab's_highest_atom_but_H_ang": [2.29, 0.61, 2.29, 2.31, 3.63], "largest_move_of_a_slab_atom_but_H_ang": 0.13, "bader_charge_e": 1.48, "atoms'_Hirshfeld_moments_muB": [0.1, 0.0, 0.1, 0.1, 0.2], "moment_of_the_cell_muB": 1.0, "highest_filled_and_lowest_empty_level_on_the_mesh_from_the_vacuum_eV": [-3.87, -3.79], "binding_within_the_cluster_lifted_off_and_frozen_eV": 6.39, "binding_of_that_frozen_cluster_to_the_slab_eV": 4.87, "distance_to_its_periodic_image_ang": 7.8, "atoms_from_its_middle_ang": ["In 0.04 -2.77 0.06", "In -0.02 0.01 -1.62", "In 2.42 1.35 0.07", "In -2.46 1.42 0.08", "In 0.01 -0.01 1.40"], "nearest_slab_atoms_ang": ["S 3.18 0.01 -2.26", "S 1.59 -2.76 -2.26", "S -3.20 0.00 -2.27", "S -1.60 2.77 -2.27", "S -1.58 -2.76 -2.29", "S 1.60 2.75 -2.29", "Mo -1.62 0.94 -3.82", "Mo 1.61 0.91 -3.83", "Mo 0.01 -1.85 -3.83"]}}, "lone_adatom": {"binding_against_the_free_atom_eV": {"r²SCAN+rVV10": 2.63, "PBEsol": 2.56, "rev-vdW-DF2": 2.46}, "in_r²SCAN+rVV10": {"each_atom's_nearest_in_the_slab_ang": ["S 3.29"], "heights_over_the_clean_slab's_highest_atom_but_H_ang": [1.25], "largest_move_of_a_slab_atom_but_H_ang": 0.1, "bader_charge_e": 0.54, "atoms'_Hirshfeld_moments_muB": [0.0], "moment_of_the_cell_muB": 1.0, "highest_filled_and_lowest_empty_level_on_the_mesh_from_the_vacuum_eV": [-5.15, -4.65]}}, "free_atom's_unpaired_electrons": {"r²SCAN+rVV10": 1.0, "PBEsol": 1.0, "rev-vdW-DF2": 1.0, "HSE06+D3(BJ)": 1.0}, "clean_slab_in_r²SCAN+rVV10": {"band_edges_from_the_vacuum_on_a_3x3_mesh_through_Gamma_eV": [-6.02, -4.85]}, "other_runs": "Those of the lone adatom, the clean slab and the other references are in this pair's record of two atoms, and each smaller cluster's in its own.", "notes_on_the_results": {"doubts": ["The program questioned the state or energy of the lone adatom in HSE06+D3(BJ) (dispersion_reference_change)."]}, "run_times": ["relaxations with a learned potential, and not DFT, 5 runs (52 atoms): 1 to 16 s each on one shared H100.", "search for a cluster's structures on the learned potential PET-MAD-S v1.6.0 (52 atoms): 166 s on 8 vCPUs (AMD EPYC).", "search for a cluster's structures on the learned potential PET-OMat-S v1.0.0 (52 atoms): 254 s on 8 vCPUs (AMD EPYC).", "r²SCAN+rVV10 points of a first look at a cluster, in the DFT code, 10 runs (52 atoms): 72 to 200 s each on 8 vCPUs (AMD EPYC, AMD EPYC 9755, Intel Xeon).", "r²SCAN+rVV10 points of a first look at a cluster (first steps chosen on PET-MAD-S v1.6.0, corrected to them), in the DFT code, 6 runs (52 atoms): 84 to 394 s each on 8 vCPUs (AMD EPYC 9755, Intel Xeon).", "r²SCAN+rVV10 points of a first look at a cluster (first steps chosen on PET-OMat-S v1.0.0, corrected to them), in the DFT code, 5 runs (52 atoms): 75 to 128 s each on 8 vCPUs (AMD EPYC, AMD EPYC 9755).", "r²SCAN+rVV10 points that relax a cluster, in the DFT code, 3 runs (52 atoms): 28 to 102 s each on 8 vCPUs (AMD EPYC, Intel Xeon).", "r²SCAN+rVV10 points that relax a cluster (first steps chosen on PET-OMat-S v1.0.0, corrected to them), in the DFT code, 2 runs (52 atoms): 36 to 91 s each on 8 vCPUs (AMD EPYC, Intel Xeon).", "r²SCAN+rVV10 points that relax a cluster (first steps chosen on PET-MAD-S v1.6.0, corrected to them), in the DFT code, 3 runs (52 atoms): 91 to 231 s each on 8 vCPUs (AMD EPYC, Intel Xeon).", "r²SCAN+rVV10 points that relax a cluster, with the search for lower states, in the DFT code, 2 runs (52 atoms): 376 to 1,291 s each on 16 vCPUs (Intel Xeon).", "PBEsol points that relax a cluster, with the search for lower states, in the DFT code, 2 runs (52 atoms): 192 to 403 s each on 16 vCPUs (AMD EPYC, Intel Xeon).", "rev-vdW-DF2 points that relax a cluster, with the search for lower states, in the DFT code, 2 runs (52 atoms): 95 to 543 s each on 16 vCPUs (AMD EPYC, Intel Xeon).", "r²SCAN+rVV10 single points of a cluster lifted off its slab, with the search for lower states, in the DFT code, 2 runs (5 atoms): 42 to 169 s each on 8 vCPUs (AMD EPYC)."]}